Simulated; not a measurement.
{"series": "Ordered monolayers: R = benzyl; bare W(110); 4.72 molecules per nm²", "what_changes": "the head", "about": "These values are gathered from the members' own records, and the series may have further members that aren't given here. A pair of members is compared in the methods that have both. The methods disagree on it if two put it in opposite orders, each by more than any stated margin, and it's otherwise too close to tell if one is within that margin. Signs are counted likewise. A percentage is null where the mean size is within the margin. Agreement between methods doesn't show that they're right.", "quantities": [{"quantity": "the energy of the equation, per molecule, in eV", "methods_and_checks": ["Plane-wave PAW DFT in VASP 6.6.1, at 0 K with no vibrations. rev-vdW-DF2 relaxed the structures, and r²SCAN+rVV10, optB88-vdW and BEEF-vdW are single points on those. These calculations missed our marks against measured monolayers, as their changes of work function are off by 69 to 87%, mostly too negative, and their energies are unchecked. A second, harder search of 55 random layers found a packing over 0.1 eV lower for 3 of them, by up to 0.3 eV (16%). It moved their changes of work function, which depend strongly on the packing, by about 0.14 eV (12%) on average, and by up to 1.6 eV."], "members": [{"member": "R–COOH → RCOO* + ½ H₂", "note": "A carboxylate has bent over, and binds through its carbon too, with two single C–O bonds. Its dipole is unlike the upright form's.", "rev-vdW-DF2": -2.61, "r²SCAN+rVV10": -2.79, "optB88-vdW": -2.82, "BEEF-vdW": -1.97}, {"member": "R–PO(OH)₂ → RPO₃H* + ½ H₂", "rev-vdW-DF2": -3.0, "r²SCAN+rVV10": -3.24, "optB88-vdW": -3.26, "BEEF-vdW": -2.23}, {"member": "R–SH → RS* + ½ H₂", "rev-vdW-DF2": -2.79, "r²SCAN+rVV10": -2.95, "optB88-vdW": -2.88, "BEEF-vdW": -2.3}], "agreement": {"margin": 0.1, "all methods": {"on_each_member's_sign": {"agree": 3, "disagree": 0}, "on_each_pair's_order": {"agree": 1, "disagree": 0, "too_close_to_tell": 2}}, "r²SCAN+rVV10 against rev-vdW-DF2": {"on_each_member's_sign": {"agree": 3, "disagree": 0}, "on_each_pair's_order": {"agree": 3, "disagree": 0}, "mean_difference": -0.193, "mean_absolute_difference_as_percent_of_the_mean_size": 6.9, "mean_absolute_difference_in_changes_between_members_as_percent_of_their_mean_size": 20.5}, "optB88-vdW against rev-vdW-DF2": {"on_each_member's_sign": {"agree": 3, "disagree": 0}, "on_each_pair's_order": {"agree": 2, "disagree": 0, "too_close_to_tell": 1}, "mean_difference": -0.187, "mean_absolute_difference_as_percent_of_the_mean_size": 6.7, "mean_absolute_difference_in_changes_between_members_as_percent_of_their_mean_size": 43.6}, "BEEF-vdW against rev-vdW-DF2": {"on_each_member's_sign": {"agree": 3, "disagree": 0}, "on_each_pair's_order": {"agree": 2, "disagree": 0, "too_close_to_tell": 1}, "mean_difference": 0.633, "mean_absolute_difference_as_percent_of_the_mean_size": 22.6, "mean_absolute_difference_in_changes_between_members_as_percent_of_their_mean_size": 71.8}}}, {"quantity": "the change of work function, in eV", "methods_and_checks": ["Plane-wave PAW DFT in VASP 6.6.1, at 0 K with no vibrations. rev-vdW-DF2 relaxed the structures, and r²SCAN+rVV10, optB88-vdW and BEEF-vdW are single points on those. These calculations missed our marks against measured monolayers, as their changes of work function are off by 69 to 87%, mostly too negative, and their energies are unchecked. A second, harder search of 55 random layers found a packing over 0.1 eV lower for 3 of them, by up to 0.3 eV (16%). It moved their changes of work function, which depend strongly on the packing, by about 0.14 eV (12%) on average, and by up to 1.6 eV."], "members": [{"member": "R–COOH → RCOO* + ½ H₂", "note": "A carboxylate has bent over, and binds through its carbon too, with two single C–O bonds. Its dipole is unlike the upright form's.", "rev-vdW-DF2": -1.46, "r²SCAN+rVV10": -1.59, "optB88-vdW": -1.41, "BEEF-vdW": -1.35}, {"member": "R–PO(OH)₂ → RPO₃H* + ½ H₂", "rev-vdW-DF2": -2.62, "r²SCAN+rVV10": -2.73, "optB88-vdW": -2.59, "BEEF-vdW": -2.51}, {"member": "R–SH → RS* + ½ H₂", "rev-vdW-DF2": -1.6, "r²SCAN+rVV10": -1.69, "optB88-vdW": -1.55, "BEEF-vdW": -1.49}], "agreement": {"margin": 0.3, "all methods": {"on_each_member's_sign": {"agree": 3, "disagree": 0}, "on_each_pair's_order": {"agree": 2, "disagree": 0, "too_close_to_tell": 1}}, "r²SCAN+rVV10 against rev-vdW-DF2": {"on_each_member's_sign": {"agree": 3, "disagree": 0}, "on_each_pair's_order": {"agree": 2, "disagree": 0, "too_close_to_tell": 1}, "mean_difference": -0.11, "mean_absolute_difference_as_percent_of_the_mean_size": 5.8, "mean_absolute_difference_in_changes_between_members_as_percent_of_their_mean_size": 3.4}, "optB88-vdW against rev-vdW-DF2": {"on_each_member's_sign": {"agree": 3, "disagree": 0}, "on_each_pair's_order": {"agree": 2, "disagree": 0, "too_close_to_tell": 1}, "mean_difference": 0.0433, "mean_absolute_difference_as_percent_of_the_mean_size": 2.3, "mean_absolute_difference_in_changes_between_members_as_percent_of_their_mean_size": 1.7}, "BEEF-vdW against rev-vdW-DF2": {"on_each_member's_sign": {"agree": 3, "disagree": 0}, "on_each_pair's_order": {"agree": 2, "disagree": 0, "too_close_to_tell": 1}, "mean_difference": 0.11, "mean_absolute_difference_as_percent_of_the_mean_size": 5.8, "mean_absolute_difference_in_changes_between_members_as_percent_of_their_mean_size": 0.0}}}]}